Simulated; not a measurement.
{"formula": "Eu2FeN3", "space_group": "P-1", "property": "magnetic ground state among collinear orders", "method": {"name": "r²SCAN", "program": "dft", "known_error": "On metals of V to Ni other than oxides and halides in our tests, it told rightly whether a magnet has a net moment or is an antiferromagnet in 82 of 96, made strong magnets' net moments 14% too large on average, and gave moments to 13 of 22 that have no magnetic order. Its competing phases and elements may have used any of our builds. Put on one zero, their energies agreed within 0.13 meV per atom in nine of ten, but about one magnetic run in fifty ended in another state."}, "notes": ["The moments are spins alone, and a site's is that within a sphere whose radius is about 0.4 of its atom's shortest bond.", "A label such as Eu1 counts that element's sites, in the structure's order.", "The polarisation is averaged over about 0.1 eV.", "r²SCAN can make the volume of a compound of divalent Eu 5% too small.", "r²SCAN can give a metal moments that are too large, or that the real one lacks, and can choose the wrong order."], "caution": "Some of these results are doubtful; see the notes after them.", "structure": {"cell": {"a": 5.417, "b": 5.891, "c": 6.364, "alpha": 73.33, "beta": 69.36, "gamma": 63.99}, "sites": [["Eu", "2i", 0.0814, 0.186, 0.1596], ["Eu", "2i", 0.3481, 0.5478, 0.2988], ["Fe", "2i", 0.3536, 0.0666, 0.68], ["N", "2i", 0.1313, 0.388, 0.7395], ["N", "2i", 0.3014, 0.9052, 0.491], ["N", "2i", 0.3802, 0.8245, 0.9245]], "relaxed_in": "r²SCAN", "starting_structure": "a guess, made by putting other elements into another crystal's structure, and relaxing or resizing it with learned potentials"}, "values": {"magnetic_order": "ferromagnetic", "kind_of_order_is_decided_in_this_method": true, "net_moment_μB_per_formula_unit": 16.0, "magnetisation_T": 2.21, "site_moments_μB": {"Eu1": 6.41, "Eu2": 6.48, "Fe": 2.06, "N1": -0.03}, "spin_polarisation_at_fermi_level_percent": 99, "whole_band_gap_of_the_insulating_spin_eV": 0.93, "list_of_orders": [{"order": "parallel spins", "energy_meV_per_magnetic_atom": 0}, {"order": "spins opposed in none of the Fe–Fe pairs at 2.40 Å, all at 4.62 Å and all at 4.66 Å", "energy_meV_per_magnetic_atom": 10.4}, {"order": "spins opposed in all of the Fe–Fe pairs at 2.40 Å, all at 4.62 Å and none at 4.66 Å", "energy_meV_per_magnetic_atom": 11.8}, {"order": "spins opposed in all of the Fe–Fe pairs at 2.40 Å, all at 4.62 Å and all at 4.66 Å", "energy_meV_per_magnetic_atom": 13.0}, {"order": "Eu opposed to Fe (1.6 μB on Fe)", "energy_meV_per_magnetic_atom": 66}]}, "ground_state": {"method": "r²SCAN", "program": "dft", "energy_above_hull_meV_per_atom": 0}, "notes_on_the_results": {"notes": ["By their coarse meshes of k-points, the list's energies can be several meV off.", "This is the lowest state found from 45 collinear starts. The list's distances and energies, per Eu or Fe atom, are from rougher runs with fewer k-points, on the structure relaxed from parallel spins. With the two compared states relaxed and with the full k-points, the best other state (spins opposed in all of the pairs at 2.40 Å, all at 4.62 Å and all at 4.66 Å) lies 4.0 meV per Eu or Fe atom higher. The list leaves out further states, from +16.6 up.", "It is a half-metal, with its gap in the minority spin. r²SCAN puts europium's filled 4f states too high, which often closes a gap, and then makes its magnetic order and spin polarisation unreliable. In that functional the crystal's electrons nearly fill whole bands, so the real one may well be a semiconductor."]}}